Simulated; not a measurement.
{"title": "Diffusion of Br through TiC, as an interstitial", "series": ["Br in conducting carbides, between the sites", "Light impurities in TiC, between the sites"], "method": "Plane-wave PAW DFT in VASP 6.6.1, in a neutral periodic cell of the ideal crystal, of fixed size, with no spin–orbit coupling. The supercells have no spin, though PBEsol tested the guest's main structures for a moment. The learned potentials PET-OMat-S 1.0 and PET-MAD-S 1.6 proposed structures and shaped the optimiser's steps, and give none of the values. r²SCAN relaxed them with quicker settings: a coarse 2×2×2 k-mesh, a smearing of 0.2 eV, a cutoff of 400 eV, and softer PAW datasets, some with fewer semicore shells. Those also gave the guest's force constants, by central differences with the host held still. Its final energies are single points at 500 eV, with the recommended or harder datasets, on a 5×5×5 mesh in the coarse mesh's density (Harris's energy), extrapolated from a smearing of 0.1 eV to none. For those each structure was given any symmetry that it had within 0.1 Å, and stretched to those datasets' lattice, which was relaxed at 800 eV. r²SCAN+rVV10, PBEsol and RPBE gave single points at those structures on the coarse mesh, stretched to each one's own lattice (for r²SCAN+rVV10 only to first order, by the pressure), and take r²SCAN's correction for the mesh and its force constants. Each relaxed its own gases and elements.", "search": "Between them the potentials found 81 forms and tried 241 paths. r²SCAN's runs on those that could matter numbered 82 for single points, 3 for relaxations and 5 for searches for saddles. Each new saddle that converged was followed down to its ends. Twenty random cases were searched again, harder and from another seed but with the same potentials. They gave no path that was over 0.02 eV (1%) lower. The guest may push out a host atom that stays near, but the crystal has no other defect. In a real film, grain boundaries are often much faster than the lattice.", "definitions": "A migration barrier is the highest saddle of the lowest path found on which the guest can travel without end in those directions, over its lowest form. Directions are on the conventional cell's three axes. The diffusivity is a lone interstitial's, from harmonic transition-state theory for each hop found, summed over the crystal's network of them. It counts only the guest's own vibrations, and leaves out the host's, tunnelling, recrossing, expansion, melting and changes of phase. The theory fails where a barrier is under a few kT, and an error of 0.1 eV is 0.75 decades at 400 °C. The activation energy and D₀ are those of the tangent to ln D against 1/kT. The permeability is the interstitials' steady flux times a film's thickness, with 1 bar of each named gas on one side and no guest on the other. It assumes a dilute solution, surfaces in equilibrium with the gases, and that no compound of the guest forms, so under a reactive gas it's only a coefficient, to be scaled down to the guest's real activity. A relaxation volume is the defect's swelling of the crystal at a fixed shape: the rise in the cell's pressure times its volume, over the bulk modulus for an even scaling of the perfect crystal. A free crystal's can differ much where the crystal is anisotropic or its atoms shift under pressure, and a small one even in sign. The strain energy is roughly what the even swelling would release, and hasn't been taken off.", "known_errors": "We found no sound measurement for this sort of guest and host, so these values are unchecked. In tests, a still finer mesh moved barriers by up to 0.04 eV (3%) in eight cases, harder datasets at 600 eV by up to 0.01 eV (1%) in six, and a self-consistent density by as much in five. The fine mesh's own correction can be 0.2 eV (about 10%), so the path that the coarse one chose may not be quite the lowest. The cell's size wasn't tested. Relaxation volumes come from the coarse mesh, and were up to 12% off for five interstitials, and probably about 20% for copper's vacancy, though one doubtful test gave 50%. A hop that seemed to lie well under the highest had only one single point, which can miss its top.", "doubts": ["Some of these results are doubtful; see the notes after them."], "host": {"name": "TiC", "structure": "rock salt", "space_group": "Fm-3m (225)", "r²SCAN lattice constants, Å": [4.333, 4.333, 4.333], "r²SCAN bulk modulus, under a uniform stretch with no relaxation, GPa": 262, "supercell": "128 sites, about 12 Å or more from their images", "formation energy, eV per atom": {"r²SCAN": -1.03, "r²SCAN+rVV10": -1.05, "PBEsol": -0.92, "RPBE": -0.87}, "r²SCAN mean Bader charges, e": {"Ti": 1.76, "C": -1.76}}, "traps": "In r²SCAN, the C vacancy binds this guest by 4.11 eV. In r²SCAN, the Ti vacancy binds this guest by 4.27 eV. That vacancy isn't a plain one: when alone a host atom leaves its site, and with the guest a host atom leaves its site. With vacancies in equilibrium, r²SCAN has at most about 10^-23 of the guests as interstitials at 400 °C. So a measured diffusivity would be that much lower, unless the guest moves faster with vacancies, which wasn't calculated. Such traps lower the effective diffusivity, but not the steady permeation by interstitials.", "values": {"migration barrier in all three dimensions, eV": {"static": {"r²SCAN": 6.12, "r²SCAN+rVV10": 6.3, "PBEsol": 5.57, "RPBE": 5.23}, "with zero-point energies": {"r²SCAN": 6.1, "r²SCAN+rVV10": 6.29, "PBEsol": 5.56, "RPBE": 5.22}}, "agreement": "r²SCAN, r²SCAN+rVV10, PBEsol and RPBE put the lowest static barrier from 5.23 to 6.30 eV, a spread of 17% of r²SCAN's value.", "diffusivity": {"log₁₀ D, with D in m²/s": {"100 °C": {"r²SCAN": -89.2, "r²SCAN+rVV10": -91.7, "PBEsol": -82.1, "RPBE": -77.2}, "400 °C": {"r²SCAN": -52.4, "r²SCAN+rVV10": -53.7, "PBEsol": -48.5, "RPBE": -45.7}, "800 °C": {"r²SCAN": -35.3, "r²SCAN+rVV10": -36.1, "PBEsol": -32.8, "RPBE": -31.1}}, "activation energy at 400 °C, eV": {"r²SCAN": 6.12, "r²SCAN+rVV10": 6.31, "PBEsol": 5.6, "RPBE": 5.24}, "log₁₀ D₀ at 400 °C, with D₀ in m²/s": {"r²SCAN": -6.5, "r²SCAN+rVV10": -6.5, "PBEsol": -6.5, "RPBE": -6.5}}, "log₁₀ of the permeability, in atoms m⁻¹ s⁻¹": {"under Br₂": {"100 °C": {"r²SCAN": -144.0, "r²SCAN+rVV10": -145.2, "PBEsol": -130.1, "RPBE": -133.0}, "400 °C": {"r²SCAN": -71.6, "r²SCAN+rVV10": -72.2, "PBEsol": -63.9, "RPBE": -65.4}, "800 °C": {"r²SCAN": -37.9, "r²SCAN+rVV10": -38.3, "PBEsol": -33.1, "RPBE": -34.0}}, "under HBr and H₂": {"100 °C": {"r²SCAN": -151.7, "r²SCAN+rVV10": -152.8, "PBEsol": -137.6, "RPBE": -139.9}, "400 °C": {"r²SCAN": -76.0, "r²SCAN+rVV10": -76.6, "PBEsol": -68.3, "RPBE": -69.4}, "800 °C": {"r²SCAN": -40.8, "r²SCAN+rVV10": -41.2, "PBEsol": -36.0, "RPBE": -36.6}}}}, "the lowest form, in r²SCAN": {"form": "The guest is on a site of C, 0.07 Å from its centre. An atom of C (2.9 Å from the guest) lies off the sites, or shares one.", "guest's nearest atoms' distances, Å": {"Ti": [2.41, 2.41, 2.42, 2.43, 2.43, 2.44], "C": [2.88, 2.92, 2.92, 3.07, 3.07, 3.1, 3.1, 3.11, 3.12, 3.12, 3.12, 3.13, 3.13]}, "guest's Bader charge, e": -0.74, "guest's Bader volume, Å³": 17.0, "quanta of the guest's vibrations, meV": [31, 33, 34], "relaxation volume, Å³": 22.9, "strain energy of the fixed cell, eV": 0.33, "atoms around the guest (x y z from it, Å)": "Ti 0.00 -2.41 -0.14; Ti 2.41 0.00 -0.14; Ti -2.42 0.02 -0.07; Ti -0.33 0.33 2.38; Ti -0.02 2.42 -0.07; Ti -0.02 0.02 -2.44; C 1.05 -1.05 2.46; C 2.02 -0.11 2.10; C 0.11 -2.02 2.10; C 2.15 2.18 -0.05; C -2.18 -2.15 -0.05; C -0.02 -2.16 -2.23; C 2.16 0.02 -2.23; C 2.20 -2.20 -0.10; C -0.05 2.29 2.12; C -2.29 0.05 2.12; C -2.20 2.20 -0.07; C -2.19 0.02 -2.23; C -0.02 2.19 -2.23"}, "the highest saddle for travel in all three dimensions, in r²SCAN": {"on a hop in which": "the guest moves 2.92 Å, an atom of C moves 1.27 Å and an atom of C moves 1.18 Å", "form": "The guest lies 1.34 Å from the nearest site, which is one of C. Sites with no atom of their own within 0.7 Å: C (1.3 Å from the guest), C (1.8 Å from the guest). An atom of C (2.7 Å from the guest) lies off the sites, or shares one. An atom of C (3.5 Å from the guest) lies off the sites, or shares one.", "guest's nearest atoms' distances, Å": {"Ti": [2.15, 2.19, 2.48, 2.65], "C": [2.57, 2.58, 2.67]}, "guest's Bader charge, e": -0.7, "guest's Bader volume, Å³": 19.0, "quanta of the guest's vibrations across the path, meV": [23, 52], "relaxation volume, Å³": 33.6, "strain energy of the fixed cell, eV": 0.71, "atoms around the guest (x y z from it, Å)": "Ti 1.65 1.33 0.37; Ti -1.45 -1.62 0.29; Ti -0.98 0.92 -2.08; C 1.30 1.00 -1.98; C -1.05 -1.33 -1.95; Ti 1.20 -1.24 -2.01; C -2.02 -0.07 1.74; C -1.15 -1.08 2.42; C 1.28 1.03 2.49; Ti 0.99 -1.00 2.69; Ti -0.80 1.15 2.72; Ti -0.92 3.24 0.27; Ti -3.26 0.85 0.23; C 1.24 3.21 0.29"}, "path": {"about": "These hops can be repeated without end, with any steps between forms that differ by under 0.35 Å, which are taken to have no barrier and aren't listed. Energies here are r²SCAN's with the quicker settings, which can be 0.1 eV or more off, over form A, which is the lowest. A form with no energy wasn't fully relaxed in DFT, and its shape may be a learned potential's.", "forms": {"A": {"energy, eV": 0.0, "form": "The guest is on a site of C, 0.07 Å from its centre. An atom of C (2.9 Å from the guest) lies off the sites, or shares one.", "guest's nearest atoms' distances, Å": {"Ti": [2.41, 2.41, 2.42, 2.43, 2.43, 2.44], "C": [2.88, 2.92, 2.92, 3.07, 3.07, 3.1, 3.1, 3.11, 3.12, 3.12, 3.12, 3.13, 3.13]}}, "B": {"energy, eV": -0.01, "form": "The guest is on a site of C, 0.06 Å from its centre. An atom of C (3.5 Å from the guest) lies off the sites, or shares one.", "guest's nearest atoms' distances, Å": {"Ti": [2.4, 2.4, 2.41, 2.41, 2.42, 2.43], "C": [3.02, 3.02, 3.06, 3.06, 3.08, 3.08, 3.09, 3.09, 3.09, 3.11, 3.12, 3.12]}}, "C": {"energy, eV": null, "form": "The guest is on a site of C, 0.1 Å from its centre. Site with no atom of its own within 0.7 Å: C (3.0 Å from the guest). An atom of C (3.1 Å from the guest) lies off the sites, or shares one. An atom of C (4.6 Å from the guest) lies off the sites, or shares one.", "guest's nearest atoms' distances, Å": {"Ti": [2.38, 2.39, 2.44, 2.44, 2.46, 2.46], "C": [2.88, 2.98, 3.05, 3.06, 3.06, 3.09, 3.09]}}, "D": {"energy, eV": null, "form": "The guest is on a site of C, 0.11 Å from its centre. Site with no atom of its own within 0.7 Å: C (3.0 Å from the guest). An atom of C (3.0 Å from the guest) lies off the sites, or shares one. An atom of C (3.6 Å from the guest) lies off the sites, or shares one.", "guest's nearest atoms' distances, Å": {"Ti": [2.41, 2.43, 2.44, 2.45, 2.45, 2.47], "C": [2.92, 2.95, 2.96, 3.05, 3.07, 3.08, 3.09, 3.09, 3.1, 3.12]}}, "E": {"energy, eV": null, "form": "The guest is on a site of C, 0.31 Å from its centre. Site with no atom of its own within 0.7 Å: C (2.8 Å from the guest). An atom of C (2.6 Å from the guest) lies off the sites, or shares one. An atom of C (3.4 Å from the guest) lies off the sites, or shares one.", "guest's nearest atoms' distances, Å": {"Ti": [2.33, 2.35, 2.39, 2.48, 2.56, 2.59], "C": [2.55, 2.91, 2.91, 2.98]}}, "F": {"energy, eV": null, "form": "The guest is on a site of C, 0.17 Å from its centre. An atom of C (2.5 Å from the guest) lies off the sites, or shares one.", "guest's nearest atoms' distances, Å": {"Ti": [2.36, 2.36, 2.36, 2.49, 2.49, 2.49], "C": [2.49, 2.95, 2.95, 2.95]}}}, "hops": [{"from": "B", "to": "A", "top, eV": null, "note": "No saddle was shown to join these forms. The path is a learned potential's or a straight one, which DFT checked only by single points."}, {"from": "A", "to": "C", "top, eV": null, "note": "No saddle was shown to join these forms. The path is a learned potential's or a straight one, which DFT checked only by single points."}, {"from": "C", "to": "D", "in which": "the guest moves 2.92 Å, an atom of C moves 1.27 Å and an atom of C moves 1.18 Å", "top, eV": 6.17}, {"from": "D", "to": "E", "top, eV": null, "note": "No saddle was shown to join these forms. The path is a learned potential's or a straight one, which DFT checked only by single points."}, {"from": "E", "to": "F", "top, eV": null, "note": "No saddle was shown to join these forms. The path is a learned potential's or a straight one, which DFT checked only by single points."}, {"from": "F", "to": "B", "top, eV": null, "note": "No saddle was shown to join these forms. The path is a learned potential's or a straight one, which DFT checked only by single points."}]}, "notes_on_the_results": {"doubts": ["In the lowest interstitial at least one of the host's atoms has left its own site, which may take a high barrier. The values assume that such an atom stays near, though it may go off altogether and leave the guest with a vacancy.", "The fixed cell holds 0.33 eV of strain with the lowest interstitial, and in a larger one its energy would probably be lower by half of that or more.", "The fixed cell holds 0.71 eV of strain with the highest saddle, and in a larger one its energy would probably be lower by half of that or more.", "So high a barrier has many rival paths, and may be too high."]}, "run_times": ["a perfect crystal, relaxed in r²SCAN in VASP, 4 runs (2 atoms): 58 to 251 s each on 32 vCPUs (AMD EPYC).", "a perfect crystal, relaxed in PBEsol in VASP, 3 runs (2 atoms): 49 to 151 s each on 32 vCPUs (AMD EPYC, Intel Xeon).", "a perfect crystal, relaxed in RPBE in VASP, 3 runs (2 atoms): 35 to 138 s each on 32 vCPUs (AMD EPYC, Intel Xeon).", "a perfect crystal, relaxed in r²SCAN+rVV10 in VASP, 3 runs (2 atoms): 68 to 262 s each on 32 vCPUs (AMD EPYC, Intel Xeon).", "a reference gas, relaxed in r²SCAN in VASP, with its vibrations, 3 runs (2 atoms): 171 to 225 s each on 16 vCPUs (AMD EPYC).", "a reference gas, relaxed in PBEsol in VASP, with its vibrations, 3 runs (2 atoms): 78 to 195 s each on 16 vCPUs (AMD EPYC).", "a reference gas, relaxed in RPBE in VASP, with its vibrations, 3 runs (2 atoms): 80 to 177 s each on 16 vCPUs (AMD EPYC).", "a reference gas, relaxed in r²SCAN+rVV10 in VASP, with its vibrations, 3 runs (2 atoms): 389 to 766 s each on 16 vCPUs (AMD EPYC).", "single points in r²SCAN and r²SCAN+rVV10 in VASP, with Bader charges by critic2, and r²SCAN's levels on the fine mesh, 6 runs (128 to 129 atoms): 2,370 to 11,327 s each on 32 vCPUs (AMD EPYC, Intel Xeon).", "a PBEsol single point in VASP, on the coarse mesh, 6 runs (128 to 129 atoms): 867 to 1,393 s each on 16 vCPUs (AMD EPYC, Intel Xeon).", "a RPBE single point in VASP, on the coarse mesh, 6 runs (128 to 129 atoms): 922 to 1,216 s each on 16 vCPUs (AMD EPYC, Intel Xeon).", "a search for forms and paths with the learned potential PET-OMat-S 1.0, which only proposes structures (129 atoms): 3,412 s on 8 vCPUs (Intel Xeon).", "a search for forms and paths with the learned potential PET-MAD-S 1.6, which only proposes structures (129 atoms): 4,181 s on 8 vCPUs (Intel Xeon).", "the choice of the next runs, with any further paths from the learned potential PET-OMat-S 1.0, 12 runs: 14 to 437 s each on 4 vCPUs (AMD EPYC).", "a r²SCAN single point in VASP, to screen a proposed structure, 82 runs (129 atoms): 503 to 1,770 s each on 16 vCPUs (AMD EPYC, Intel Xeon).", "a r²SCAN relaxation in VASP, with the guest's force constants, 3 runs (129 atoms): 2,419 to 5,929 s each on 32 vCPUs (AMD EPYC, Intel Xeon).", "a r²SCAN search for a saddle in VASP, with the guest's force constants and a descent to its ends, 5 runs (129 atoms): 3,774 to 19,862 s each on 32 vCPUs (AMD EPYC).", "PBEsol single points in VASP, with and without spin, 2 runs (129 atoms): 1,250 to 2,722 s each on 16 vCPUs (AMD EPYC, Intel Xeon)."]}